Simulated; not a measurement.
{"property": "local vibrational modes of a defect", "host": "β-Ga₂O₃", "formula": "Ga2O3", "defect": "C on a site of O paired with an interstitial H", "symbol": "C_O–H_i", "charge": "-1", "space_group_of_the_host": "C2/m", "series": ["Local modes of an interstitial H paired with another defect, in β-Ga₂O₃", "Local modes of C_O–H_i in β-Ga₂O₃, by charge", "Local modes of C_O–H_i(-1) across hosts"], "method": "Every value is calculated by DFT, and not measured, in the plane-wave PAW program VASP 6.6.1, and is in the meta-GGA r²SCAN unless it's under another method's name. The cell has 80 sites, on the lattice of r²SCAN in our DFT code, with one mean-value k-point, a cutoff of 500 eV and the PAW files C_GW_new, Ga_d_GW, H_GW and O_GW_new. Its charge has a uniform background, and its forces no correction for that. Each run began with a rough one in PBEsol, from neutral atoms, whose mismatch in charge can set off a BRMIX warning there. The form and spin that it starts from were the lowest at this charge in HSE06, in a search of many sites, shapes and spins in our DFT code, on an earlier build, in which this charge is stable for some Fermi levels. That leaves out states whose carrier spreads into the host's bands. Such a search misses a lower form in about 4% of cases. r²SCAN relaxed that start, and moved each light atom (H#2 and C#1) by ±0.02 Å along three axes. The other force constants began as the perfect supercell's in r²SCAN, with guessed springs for new bonds. Those that a local mode needs were then calculated, by further moves along it, until at least 95% of it lay along calculated moves. That analysis is by our own code. To compare methods, the screened hybrid HSE06 and the GGAs PBEsol and RPBE were each set to relax the defect in that cell, and to move it there along the highest of those modes, up to three (only the highest of a degenerate set), allowing for a small change in their shape. All keep that one lattice. Each method's own would change its values. A stretch's anharmonic levels solve Schrödinger's equation on r²SCAN's curve along that mode alone. That leaves out its coupling to bends, rotation and the neighbours' own motion, which matters most for H between two atoms or in a strong hydrogen bond. There is no dispersion term, spin–orbit coupling, temperature or zero-point expansion of the lattice.", "lab_check": "For modes of H, r²SCAN passed a check against 43 measured lines, mostly stretches, in Si, Ge, III–V and II–VI compounds and oxides. Taking the anharmonic fundamental where one is given, it was 3.3% off on average and 12% at worst, and its changes between defects in one host were 15% off, with the right sign in all 61 that were over 3%. Ten of those stretches have only a harmonic value, which was 5% too high on average. With the same anharmonic shifts, HSE06 was about 4% off (mostly too high), PBEsol 6% (mostly too low) and RPBE 3%. For modes of heavier atoms, r²SCAN passed a check against 45 measured lines in semiconductors, with none in an oxide. It found no mode for one. Its harmonic values of the rest were 2.0% off on average and 9% at worst, and its changes between defects in one host were 8% off, with the right sign in 269 of the 270 that were over 3%. HSE06 was about 2% off, and PBEsol and RPBE 3 to 4% too low. Over both H and heavier atoms, 45 isotope shifts were 4.6% off. Most of the measured lines were read in abstracts, reviews and tables, and no mode in a gap of the host's bands was among them.", "known_error": "In 95 defects in oxides, nitrides and other crystals with wide gaps, a cell of about twice this size changed local modes by 0.5% on average and 2.6% at most, but for one that relaxed otherwise. A 2×2×2 k-mesh changed those of about 120 defects by 0.2% on average and 3% at most. Harder PAW files at 950 eV changed 115 defects' modes by 0.5% on average and 7% at most. Moving every atom changed three defects' by at most 0.2%. A mode near a band's edge can count as local in one cell and not in another, and one can be missed if it's weakly localised, above all in a gap, or if it lies mostly on a displaced neighbour. Under 1,000 cm⁻¹ HSE06's values, which come from its forces, are now and then rough. ", "definitions": "A local mode here lies outside the perfect crystal's phonon bands (over 1% above their top, or in a gap and 2.5% clear of them), and has at least 30% of its kinetic energy on the light atoms and their neighbours. The defect's other atoms may have modes of their own, which are given apart, and only where they were calculated and lie over 2% above the bands. The point group is that of the atoms within about 3 Å of the defect, to 0.05 Å. Modes that it makes degenerate are given as one, at their mean, since the cell's shape and its k-points can split them, and can lower the point group too. Wavenumbers are harmonic unless they're called anharmonic, and are for each element's commonest isotope. Whether a mode shows in infrared absorption or Raman scattering isn't calculated. A light atom's force constants and own wavenumbers are with every other atom held, along its three principal axes, and aren't lines of a spectrum. Its quartiles are those of the wavenumbers among which its kinetic energy along that axis is shared once all atoms move. Inside the host's bands these are rough, since they rest mostly on the perfect crystal's force constants, and are no sharp lines. A small v is a vacancy.", "structure_in_r²SCAN": {"shape": "One C lies on a 3-fold site of O, with 1 H at 1.08 Å and 3 Ga at 1.88 to 1.95 Å. One H lies between the sites, with 1 C at 1.08 Å, 4 O at 2.26 to 2.60 Å and 5 Ga at 2.36 to 2.50 Å. Those two atoms are 1.08 Å apart.", "point_group": "Cs", "atoms_Å": {"C#1": "0.000 0.000 0.000", "H#2": "1.077 0.010 -0.106", "Ga#3": "-0.626 0.004 -1.774", "Ga#4": "-0.478 1.513 1.123", "Ga#5": "-0.474 -1.510 1.130"}, "largest_force_left_eV/Å": 0.004}, "electrons_in_r²SCAN": {"net_spin_μB": 0, "least_gap_within_one_spin_at_the_k_point_eV": 2.88, "energies_of_other_net_spins_above_it_unrelaxed_eV": {"2 μB": 3.12}}, "top_of_the_host's_phonon_bands_in_r²SCAN": "809 cm⁻¹, from the force constants of a perfect cell of 170 sites. Those lack the long-range field of the longest longitudinal optical waves, which may lie higher, or in a gap. Without that field a gap among the optical bands can also close, and a mode in it then isn't listed.", "local_modes": [{"r²SCAN_wavenumber_cm⁻¹": 3176, "degeneracy": 1, "lies": "293% above the host's phonon bands", "motion": "It mainly stretches C#1–H#2.", "shares_of_its_kinetic_energy": {"H#2": 0.93, "C#1": 0.07}, "moves_for_a_longest_of_1": {"C#1": "-0.08 0.00 0.01", "H#2": "1.00 0.01 -0.09"}, "changes_of_bonds_with_those_moves": {"C#1–H#2": 1.08}, "isotopes_in_r²SCAN": [{"change": "D in place of H at H#2", "wavenumber_cm⁻¹": 2326, "shift_cm⁻¹": -850.1, "ratio_of_H's_to_D's": 1.366}, {"change": "¹³C in place of ¹²C at C#1", "wavenumber_cm⁻¹": 3167, "shift_cm⁻¹": -8.6}], "anharmonic_in_r²SCAN": {"fundamental_cm⁻¹": 3057, "change_from_the_harmonic_%": -3.7, "first_overtone_cm⁻¹": 5997, "fundamental_with_D_cm⁻¹": 2262, "ratio_of_H's_to_D's": 1.352, "change_in_C#1–H#2_in_Å_and_energy_in_eV": ["-0.272 2.257", "-0.136 0.417", "0.000 0.000", "0.136 0.248", "0.272 0.787", "0.408 1.426"]}, "by_method_cm⁻¹": {"r²SCAN": 3176, "HSE06": 3196, "PBEsol": 3069, "RPBE": 3158}, "methods'_range_as_%_of_their_mean": 4.0}, {"r²SCAN_wavenumber_cm⁻¹": 941, "degeneracy": 1, "lies": "16% above the host's phonon bands", "motion": "H#2 moves across its bond to C#1: a bend, or wag.", "shares_of_its_kinetic_energy": {"H#2": 0.55, "C#1": 0.41}, "moves_for_a_longest_of_1": {"C#1": "0.01 0.00 0.25", "H#2": "-0.10 0.02 -0.99"}, "changes_of_bonds_with_those_moves": {"C#1–Ga#3": 0.26, "C#1–Ga#4": -0.15, "C#1–Ga#5": -0.15}, "isotopes_in_r²SCAN": [{"change": "D in place of H at H#2", "no_value": "It then mixes with other modes, or no longer counts as local."}, {"change": "¹³C in place of ¹²C at C#1", "wavenumber_cm⁻¹": 928, "shift_cm⁻¹": -13.2}], "by_method_cm⁻¹": {"r²SCAN": 941, "HSE06": 945, "PBEsol": 898, "RPBE": 915}, "methods'_range_as_%_of_their_mean": 5.0}, {"r²SCAN_wavenumber_cm⁻¹": 877, "degeneracy": 1, "lies": "8% above the host's phonon bands", "motion": "H#2 moves across its bond to C#1: a bend, or wag.", "shares_of_its_kinetic_energy": {"H#2": 0.85, "C#1": 0.11}, "moves_for_a_longest_of_1": {"C#1": "0.00 0.10 0.00", "H#2": "0.01 -1.00 -0.03"}, "isotopes_in_r²SCAN": [{"change": "D in place of H at H#2", "no_value": "It then mixes with other modes, or no longer counts as local."}, {"change": "¹³C in place of ¹²C at C#1", "wavenumber_cm⁻¹": 874, "shift_cm⁻¹": -3.4}], "by_method_cm⁻¹": {"r²SCAN": 877, "HSE06": 882, "PBEsol": 831, "RPBE": 864}, "methods'_range_as_%_of_their_mean": 5.9}, {"r²SCAN_wavenumber_cm⁻¹": 830, "degeneracy": 1, "lies": "3% above the host's phonon bands, but so near them that the longest longitudinal optical waves, which the cell lacks, may reach it", "motion": "It mainly stretches Ga#3–C#1.", "shares_of_its_kinetic_energy": {"C#1": 0.45, "H#2": 0.41, "Ga#3": 0.04}, "moves_for_a_longest_of_1": {"C#1": "0.05 0.00 0.30", "H#2": "0.11 -0.02 0.99"}, "changes_of_bonds_with_those_moves": {"C#1–Ga#3": 0.33, "C#1–Ga#4": -0.18, "C#1–Ga#5": -0.18}, "isotopes_in_r²SCAN": [{"change": "D in place of H at H#2", "no_value": "It then mixes with other modes, or no longer counts as local."}, {"change": "¹³C in place of ¹²C at C#1", "no_value": "It then mixes with other modes, or no longer counts as local."}]}], "light_atoms_in_r²SCAN": [{"atom": "H#2", "neighbours_Å": {"C#1": 1.082}, "principal_axes": [{"axis": "-1.00 -0.01 0.09", "force_constant_eV/Å²": 34.8, "own_wavenumber_cm⁻¹": 3065, "quartiles_cm⁻¹": [3180, 3180, 3180]}, {"axis": "-0.09 0.00 -1.00", "force_constant_eV/Å²": 2.89, "own_wavenumber_cm⁻¹": 883, "quartiles_cm⁻¹": [830, 940, 940]}, {"axis": "-0.01 1.00 0.00", "force_constant_eV/Å²": 2.67, "own_wavenumber_cm⁻¹": 849, "quartiles_cm⁻¹": [880, 880, 880]}], "harmonic_zero_point_energy_saved_by_D_meV": 85}, {"atom": "C#1", "neighbours_Å": {"H#2": 1.082, "Ga#3": 1.881, "Ga#4": 1.944, "Ga#5": 1.945}, "principal_axes": [{"axis": "-1.00 -0.01 0.08", "force_constant_eV/Å²": 42.1, "own_wavenumber_cm⁻¹": 977, "quartiles_cm⁻¹": [470, 530, 590]}, {"axis": "-0.08 0.01 -1.00", "force_constant_eV/Å²": 31.3, "own_wavenumber_cm⁻¹": 842, "quartiles_cm⁻¹": [830, 830, 940]}, {"axis": "-0.01 1.00 0.01", "force_constant_eV/Å²": 21.3, "own_wavenumber_cm⁻¹": 694, "quartiles_cm⁻¹": [690, 720, 730]}]}], "bonds_by_method_Å": {"C#1–H#2": {"r²SCAN": 1.082, "HSE06": 1.082, "PBEsol": 1.096, "RPBE": 1.084}}, "host_crystal": {"primitive_cell_Å": ["0.0000 3.0398 0.0000", "-1.3888 0.0000 5.6410", "6.1283 -1.5199 0.0022"], "supercell_matrices": {"80 sites": [[-1, 1, -1], [2, 0, -1], [-3, -1, -1]]}}, "run_times": ["r²SCAN relaxation, force constants and local modes, in VASP, in the small cell (81 atoms): 3,164 s on 16 vCPUs (Intel Xeon).", "HSE06 relaxation and displacements, in VASP, in the small cell (81 atoms): 2,898 s on 32 vCPUs (AMD EPYC).", "PBEsol relaxation and displacements, in VASP, in the small cell (81 atoms): 388 s on 16 vCPUs (AMD EPYC).", "RPBE relaxation and displacements, in VASP, in the small cell (81 atoms): 693 s on 16 vCPUs (AMD EPYC).", "r²SCAN single point at another spin, in VASP, in the small cell (81 atoms): 246 s on 16 vCPUs (AMD EPYC)."]}